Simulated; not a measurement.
{"property": "nucleation of a metal on a surface: a small cluster, flat against heaped", "metal": "Mn", "atoms": 3, "substrate": "monolayer WSe₂", "series": ["Mn clusters on monolayer WSe₂, by the number of atoms", "Clusters of 3 atoms on monolayer WSe₂, by the metal", "Clusters of 3 Mn atoms, by the substrate"], "slab": "It's one free-standing layer. Its cell has 48 atoms.", "method": "Plane-wave PAW DFT in our DFT code, with a dipole correction, a 2×2 k-mesh and 0.03 eV of Gaussian smearing, from which the energies are extrapolated to none. r²SCAN+rVV10 (cutoff 510 eV) chose the structures. PBEsol (420 eV) and rev-vdW-DF2 (420 eV) relaxed those again wherever they give a value, with no wider search. Each of these has its own lattice constant. In our DFT code each final energy had a search for lower electronic states with collinear spins, which doesn't try every magnetic order. There is no spin–orbit, zero-point or thermal term, and no vibrations were calculated. The free atom is in each method's lowest state, which needn't be the real atom's.", "search": "The learned potentials PET-MAD-S v1.6.0 and PET-OMat-S v1.0.0 (with D3) and a third one relaxed 370 random, grown and altered starts, and any that split or came within 4.3 Å of its periodic image was dropped. r²SCAN+rVV10 at 450 eV on a 1×1 k-mesh shifted off Γ began to relax 18 of their low structures, and went on with 6, of which 2 had the full settings. A potential also chose some of the relaxations' steps, but every structure here ends on DFT's own forces (at most 0.06 eV/Å, or 0.08 in the other relaxed methods).", "definitions": "A cluster is heaped if an atom sits on top of others, or stands over 1.2 Å above one and clearly further from the slab, so an upright one counts. Any other is called flat, and can be tilted, puckered or even three-dimensional. Either may be a saddle. One under which a bond of the slab has parted counts apart, as reacted. Reactions, alloying and defects weren't searched for. But for their difference, the energies are of the lower of flat and heaped, and a positive binding is a gain.", "known_errors": "This method missed our own marks against measurements. In r²SCAN+rVV10, dimers' binding on metals had a median error of 47% (0.09 eV; always guessing the measured median gives 34%), too strong in 6 of 14, with the right sign in 10 of 11 changes over 0.1 eV. Lone atoms' binding, nearly all on metals, had a median error of 26% (0.53 eV; always guessing the measured median gives 15%), too strong in 21 of 26, with the right sign in 48 of 62 changes over 0.1 eV. Whether the flat cluster of six is the lower gave the observed wetting in 50 of 59 pairs, and wrongly said 'wets' in 9 and 'does not wet' in 0, while guessing that metals alone are wetted gets 50. No nitride, silica or passivated face was among these. A search of twice the effort from another seed, on 25 random pairs of this sort, ended over 0.1 eV lower for 8 of 129 structures and as much higher for 1 (by at most 1.2 eV, or 11% of that one's binding against free atoms). It found 6 forms that the first hadn't, and missed 3. With a denser mesh (and a metal one layer thicker) or a wider sheet, the binding per atom of 12 clusters of four against free atoms moved by at most 0.09 eV (2%). Heaped less flat moved by at most 0.11 eV (10% of its mean size), but for one case whose new search missed the lowest heap, by 2.0 eV.", "energies_eV": {"heaped less flat, for the whole cluster (positive if flat is lower)": {"r²SCAN+rVV10": 0.21, "PBEsol": -0.36, "rev-vdW-DF2": -0.34}, "binding per atom, against lone adatoms": {"r²SCAN+rVV10": 0.77}, "binding of the last atom, against a lone adatom": {"r²SCAN+rVV10": 1.42}, "binding per atom, against free atoms": {"r²SCAN+rVV10": 1.29, "PBEsol": 1.74, "rev-vdW-DF2": 1.33}}, "agreement_on_the_sign": {"heaped less flat, for the whole cluster (positive if flat is lower)": "the methods disagree", "binding per atom, against lone adatoms": "all 3 methods agree"}, "changes_of_form": ["Of the heaped structures that r²SCAN+rVV10 followed, 4 became flat. So the one that is given may be barely stable, or a saddle."], "structures_in_r²SCAN+rVV10": {"surface_cell_ang": [[13.2, 0.0], [6.6, 11.43]], "flat": {"shape": "planar", "raised_atoms": 0, "distances_between_neighbours_ang": [2.8, 2.81, 2.81], "each_atom's_nearest_in_the_slab_ang": ["Se 2.67, Se 2.94, Se 2.94", "Se 2.67, Se 2.94, Se 2.94", "Se 2.67, Se 2.94, Se 2.94"], "heights_over_the_clean_slab's_highest_atom_but_H_ang": [2.12, 2.12, 2.12], "largest_move_of_a_slab_atom_but_H_ang": 0.05, "bader_charge_e": 1.04, "atoms'_Hirshfeld_moments_muB": [4.8, 4.8, 4.8], "moment_of_the_cell_muB": 15.0, "highest_filled_and_lowest_empty_level_on_the_mesh_from_the_vacuum_eV": [-4.25, -3.43], "binding_within_the_cluster_lifted_off_and_frozen_eV": 1.97, "binding_of_that_frozen_cluster_to_the_slab_eV": 1.9, "distance_to_its_periodic_image_ang": 10.4, "atoms_from_its_middle_ang": ["Mn -1.41 -0.81 0.00", "Mn 1.40 -0.81 0.00", "Mn 0.00 1.62 0.00"], "nearest_slab_atoms_ang": ["Se 0.00 0.00 -2.12", "Se -3.30 0.00 -2.10", "Se -1.65 -2.85 -2.10", "Se 1.65 2.86 -2.10", "Se -1.64 2.86 -2.10", "Se 3.30 0.00 -2.10", "Se 1.66 -2.85 -2.10"]}, "heaped": {"shape": "planar", "raised_atoms": 1, "distances_between_neighbours_ang": [2.57, 2.57, 2.89], "each_atom's_nearest_in_the_slab_ang": ["Se 2.46, Se 2.55, Se 2.72", "Se 4.08", "Se 2.46, Se 2.55, Se 2.72"], "heights_over_the_clean_slab's_highest_atom_but_H_ang": [1.72, 3.71, 1.72], "largest_move_of_a_slab_atom_but_H_ang": 0.13, "bader_charge_e": 1.03, "atoms'_Hirshfeld_moments_muB": [4.2, -5.0, 4.2], "moment_of_the_cell_muB": 3.0, "highest_filled_and_lowest_empty_level_on_the_mesh_from_the_vacuum_eV": [-3.7, -3.33], "binding_within_the_cluster_lifted_off_and_frozen_eV": 1.85, "binding_of_that_frozen_cluster_to_the_slab_eV": 1.81, "distance_to_its_periodic_image_ang": 10.3, "atoms_from_its_middle_ang": ["Mn 1.45 0.25 -0.66", "Mn 0.00 -0.50 1.32", "Mn -1.45 0.25 -0.66"], "nearest_slab_atoms_ang": ["Se 0.00 1.37 -2.30", "Se 1.65 -1.66 -2.34", "Se -1.65 -1.66 -2.34", "Se -3.31 1.27 -2.36", "Se 3.31 1.27 -2.36", "W -1.65 0.27 -4.03", "W 1.65 0.27 -4.03"]}}, "lone_adatom": {"binding_against_the_free_atom_eV": {"r²SCAN+rVV10": 0.53, "PBEsol": 0.8}, "in_r²SCAN+rVV10": {"each_atom's_nearest_in_the_slab_ang": ["Se 2.68, Se 2.68, Se 2.72"], "heights_over_the_clean_slab's_highest_atom_but_H_ang": [1.9], "largest_move_of_a_slab_atom_but_H_ang": 0.06, "bader_charge_e": 0.56, "atoms'_Hirshfeld_moments_muB": [5.2], "moment_of_the_cell_muB": 5.0, "highest_filled_and_lowest_empty_level_on_the_mesh_from_the_vacuum_eV": [-3.72, -3.46]}}, "free_atom's_unpaired_electrons": {"r²SCAN+rVV10": 5.0, "PBEsol": 5.0, "rev-vdW-DF2": 5.0, "HSE06+D3(BJ)": 5.0, "r²SCAN+rVV10 in VASP": 5.0}, "clean_slab_in_r²SCAN+rVV10": {"band_edges_from_the_vacuum_on_a_3x3_mesh_through_Gamma_eV": [-5.35, -3.64]}, "other_runs": "Those of the lone adatom, the clean slab and the other references are in this pair's record of two atoms, and each smaller cluster's in its own.", "run_times": ["relaxations with a learned potential, and not DFT, 4 runs (51 atoms): 1 to 10 s each on one shared H100.", "search for a cluster's structures on the learned potential PET-MAD-S v1.6.0 (51 atoms): 290 s on 8 vCPUs (AMD EPYC).", "search for a cluster's structures on the learned potential PET-OMat-S v1.0.0 (51 atoms): 238 s on 8 vCPUs (AMD EPYC).", "r²SCAN+rVV10 points of a first look at a cluster, in our DFT code, 9 runs (51 atoms): 151 to 759 s each on 8 vCPUs (AMD EPYC, AMD EPYC 9755, Intel Xeon).", "r²SCAN+rVV10 points of a first look at a cluster (first steps chosen on PET-MAD-S v1.6.0, corrected to them), in our DFT code, 5 runs (51 atoms): 196 to 957 s each on 8 vCPUs (AMD EPYC, Intel Xeon).", "r²SCAN+rVV10 points of a first look at a cluster (first steps chosen on PET-OMat-S v1.0.0, corrected to them), in our DFT code, 4 runs (51 atoms): 201 to 371 s each on 8 vCPUs (AMD EPYC, Intel Xeon).", "r²SCAN+rVV10 points that relax a cluster, in our DFT code, 3 runs (51 atoms): 446 to 621 s each on 8 vCPUs (AMD EPYC, Intel Xeon).", "r²SCAN+rVV10 points that relax a cluster (first steps chosen on PET-OMat-S v1.0.0, corrected to them), in our DFT code, 3 runs (51 atoms): 175 to 1,864 s each on 8 vCPUs (AMD EPYC, Intel Xeon).", "r²SCAN+rVV10 points that relax a cluster, with the search for lower states, in our DFT code (51 atoms): 1,196 s on 16 vCPUs (Intel Xeon).", "r²SCAN+rVV10 points that relax a cluster, with the search for lower states (first steps chosen on PET-OMat-S v1.0.0, corrected to them), in our DFT code (51 atoms): 921 s on 16 vCPUs (AMD EPYC 9755).", "PBEsol points that relax a cluster, with the search for lower states, in our DFT code (51 atoms): 295 s on 16 vCPUs (AMD EPYC).", "rev-vdW-DF2 points that relax a cluster, with the search for lower states, in our DFT code (51 atoms): 364 s on 16 vCPUs (Intel Xeon).", "r²SCAN+rVV10 single points of a cluster lifted off its slab, with the search for lower states, in our DFT code, 2 runs (3 atoms): 274 to 486 s each on 8 vCPUs (AMD EPYC 9755).", "PBEsol points that relax a cluster, with the search for lower states (first steps chosen on PET-OMat-S v1.0.0, corrected to them), in our DFT code (51 atoms): 599 s on 16 vCPUs (Intel Xeon).", "rev-vdW-DF2 points that relax a cluster, with the search for lower states (first steps chosen on PET-OMat-S v1.0.0, corrected to them), in our DFT code (51 atoms): 1,398 s on 16 vCPUs (Intel Xeon)."]}